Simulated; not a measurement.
{"series": "Covers on the 0.71 nm (0001) film of WC (WC type) with both faces ending in W", "what_changes": "the element on its upper face, at 6.8 atoms per nm²", "about": "These values are gathered from the members' own records, and the series may have further members that aren't given here. A pair of members is compared in the methods that have both. The methods disagree on it if two put it in opposite orders, each by more than any stated margin, and it's otherwise too close to tell if one is within that margin. Signs are counted likewise. A percentage is null where the mean size is within the margin. Agreement between methods doesn't show that they're right.", "quantities": [{"quantity": "the change in the ballistic conductance along [11-20], in % of the bare film's", "methods_and_checks": ["Plane-wave DFT in VASP, for perfect, free-standing cuts through the crystal, relaxed in r²SCAN, and scaled to each other method's lattice. The cover has one atom in every 2 repeats of the bare film, or 6.8 per nm². It's perfectly ordered, so it changes the bands but scatters nothing. Its atoms lie 2.9 Å apart, in rows that are 5.1 Å apart and run at 60° to [11-20] and 30° to [1-100]. PBEsol+SOC has spin–orbit coupling. Sizes are nominal. The ballistic conductance counts the open channels at 300 K, and isn't a resistivity. It hasn't been checked against measurements."], "members": [{"member": "Cl", "note": "Cl atoms this close in their rows probably repel one another, so they bind more weakly than in a sparser cover, and their overlap may be much of the change in conductance.", "r²SCAN": 0.0, "PBEsol": -6.0, "RPBE": -3.0, "PBEsol+SOC": -16.0}, {"member": "F", "r²SCAN": 2.0, "PBEsol": -2.0, "RPBE": 1.0, "PBEsol+SOC": -18.0}, {"member": "H", "r²SCAN": 20.0, "PBEsol": 10.0, "RPBE": 15.0, "PBEsol+SOC": -2.0}, {"member": "N", "r²SCAN": 23.0, "PBEsol": 7.0, "RPBE": 12.0, "PBEsol+SOC": -3.0}, {"member": "O", "r²SCAN": -18.0, "PBEsol": -22.0, "RPBE": -21.0, "PBEsol+SOC": -27.0}], "agreement": {"margin": 3.0, "all methods": {"on_each_member's_sign": {"agree": 1, "disagree": 0, "too_close_to_tell": 4}, "on_each_pair's_order": {"agree": 8, "disagree": 0, "too_close_to_tell": 2}}, "PBEsol against r²SCAN": {"on_each_member's_sign": {"agree": 3, "disagree": 0, "too_close_to_tell": 2}, "on_each_pair's_order": {"agree": 8, "disagree": 0, "too_close_to_tell": 2}, "mean_difference": -8.0, "mean_absolute_difference_as_percent_of_the_mean_size": 63.5, "mean_absolute_difference_in_changes_between_members_as_percent_of_their_mean_size": 29.4}, "RPBE against r²SCAN": {"on_each_member's_sign": {"agree": 3, "disagree": 0, "too_close_to_tell": 2}, "on_each_pair's_order": {"agree": 8, "disagree": 0, "too_close_to_tell": 2}, "mean_difference": -4.6, "mean_absolute_difference_as_percent_of_the_mean_size": 36.5, "mean_absolute_difference_in_changes_between_members_as_percent_of_their_mean_size": 21.6}, "PBEsol+SOC against r²SCAN": {"on_each_member's_sign": {"agree": 1, "disagree": 0, "too_close_to_tell": 4}, "on_each_pair's_order": {"agree": 8, "disagree": 0, "too_close_to_tell": 2}, "mean_difference": -18.6, "mean_absolute_difference_as_percent_of_the_mean_size": 147.6, "mean_absolute_difference_in_changes_between_members_as_percent_of_their_mean_size": 39.2}}}, {"quantity": "the change in the ballistic conductance along [1-100], in % of the bare film's", "methods_and_checks": ["Plane-wave DFT in VASP, for perfect, free-standing cuts through the crystal, relaxed in r²SCAN, and scaled to each other method's lattice. The cover has one atom in every 2 repeats of the bare film, or 6.8 per nm². It's perfectly ordered, so it changes the bands but scatters nothing. Its atoms lie 2.9 Å apart, in rows that are 5.1 Å apart and run at 60° to [11-20] and 30° to [1-100]. PBEsol+SOC has spin–orbit coupling. Sizes are nominal. The ballistic conductance counts the open channels at 300 K, and isn't a resistivity. It hasn't been checked against measurements."], "members": [{"member": "Cl", "note": "Cl atoms this close in their rows probably repel one another, so they bind more weakly than in a sparser cover, and their overlap may be much of the change in conductance.", "r²SCAN": 8.0, "PBEsol": -1.0, "RPBE": 4.0, "PBEsol+SOC": -17.0}, {"member": "F", "r²SCAN": 9.0, "PBEsol": 5.0, "RPBE": 9.0, "PBEsol+SOC": -18.0}, {"member": "H", "r²SCAN": 26.0, "PBEsol": 14.0, "RPBE": 20.0, "PBEsol+SOC": -3.0}, {"member": "N", "r²SCAN": 25.0, "PBEsol": 10.0, "RPBE": 16.0, "PBEsol+SOC": -4.0}, {"member": "O", "r²SCAN": -15.0, "PBEsol": -20.0, "RPBE": -18.0, "PBEsol+SOC": -25.0}], "agreement": {"margin": 3.0, "all methods": {"on_each_member's_sign": {"agree": 1, "disagree": 3, "too_close_to_tell": 1}, "on_each_pair's_order": {"agree": 8, "disagree": 0, "too_close_to_tell": 2}}, "PBEsol against r²SCAN": {"on_each_member's_sign": {"agree": 4, "disagree": 0, "too_close_to_tell": 1}, "on_each_pair's_order": {"agree": 8, "disagree": 0, "too_close_to_tell": 2}, "mean_difference": -9.0, "mean_absolute_difference_as_percent_of_the_mean_size": 54.2, "mean_absolute_difference_in_changes_between_members_as_percent_of_their_mean_size": 29.3}, "RPBE against r²SCAN": {"on_each_member's_sign": {"agree": 5, "disagree": 0}, "on_each_pair's_order": {"agree": 8, "disagree": 0, "too_close_to_tell": 2}, "mean_difference": -4.4, "mean_absolute_difference_as_percent_of_the_mean_size": 26.5, "mean_absolute_difference_in_changes_between_members_as_percent_of_their_mean_size": 21.2}, "PBEsol+SOC against r²SCAN": {"on_each_member's_sign": {"agree": 1, "disagree": 3, "too_close_to_tell": 1}, "on_each_pair's_order": {"agree": 8, "disagree": 0, "too_close_to_tell": 2}, "mean_difference": -24.0, "mean_absolute_difference_as_percent_of_the_mean_size": 144.6, "mean_absolute_difference_in_changes_between_members_as_percent_of_their_mean_size": 42.4}}}]}